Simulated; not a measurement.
{"formula": "Ca2Bi2O7", "space_group": "Imma", "property": "phonon spectrum", "method": {"name": "harmonic phonons by finite displacements in r²SCAN", "program": "Our DFT code for the forces and phonopy 4.13 for the interpolation, with our own scripts for the force constants and sums", "known_error": "In our tests of r²SCAN, 11 of 136 crystals with a measured structure had an imaginary mode, and in 7 crystals whose lowest mode was at 20i to 73i cm⁻¹, VASP's lay within 9 cm⁻¹ of it."}, "notes": ["The force constants are from frozen waves at 5 distinct wavevectors, on a superlattice that is at least 15 Å across.", "The LO–TO splitting is from Born charges and ε∞ found by perturbation theory in our DFT code with r²SCAN.", "The zone's boundary is listed only where a wave doubles the cell.", "The dispersion's lines are in the reciprocal axes of the conventional cell, and run from Γ up to the wave that doubles the primitive cell. A point with * is interpolated, which is least sure for the lowest branches, and can make a real mode imaginary. At ζ = 0 the longitudinal modes have their shift for that direction.", "A negative frequency is an imaginary one.", "Wavevectors q are in the reciprocal axes of the conventional cell. After ≡ comes the shortest equivalent one.", "The vibrations are calculated without spin–orbit coupling, which can shift them with such heavy atoms."], "caution": "Some of these results are doubtful; see the notes after them.", "structure": {"cell": {"a": 7.655, "b": 10.629, "c": 7.642}, "sites": [["Ca", "4a", 0, 0, 0], ["Ca", "4c", 0.25, 0.25, 0.25], ["Bi", "4b", 0, 0, 0.5], ["Bi", "4d", 0.25, 0.25, 0.75], ["O", "4e", 0, 0.25, 0.8531], ["O", "8h", 0, 0.0971, 0.2641], ["O", "16j", 0.2177, 0.1182, 0.5525]], "relaxed_in": "r²SCAN", "starting_structure": "a guess, made by putting other elements into another crystal's structure, and relaxing or resizing it with learned potentials"}, "values": {"has_imaginary_modes": true, "most_imaginary_frequency_cm-1": -102, "most_imaginary_at": "q = (0, 0, 1) ≡ (0, 1, 0)", "highest_frequency_cm-1": 748, "optical_frequencies_at_gamma_cm-1": [-75, 77, 90, 90, 93, 98, 100, 108, 108, 116, 119, 120, 125, 138, 140, 143, 146, 159, 177, 183, 185, 188, 190, 209, 226, 228, 232, 239, 265, 274, 291, 291, 293, 294, 301, 308, 325, 343, 348, 352, 372, 376, 377, 388, 397, 403, 404, 412, 414, 518, 519, 530, 536, 540, 550, 589, 619, 627, 645, 684, 707, 709, 741], "frequencies_at_zone_boundary_cm-1": {"q = (0, 0, 1) ≡ (0, 1, 0)": [-102, 34, 84, 90, 96, 99, 100, 100, 102, 107, 108, 110, 120, 123, 134, 142, 148, 150, 154, 164, 171, 174, 175, 178, 181, 189, 193, 218, 221, 231, 248, 266, 272, 275, 296, 297, 299, 318, 329, 340, 354, 358, 362, 362, 364, 367, 369, 375, 376, 408, 436, 439, 506, 526, 543, 565, 567, 571, 577, 607, 627, 685, 697, 700, 703, 748], "q = (1/2, 0, 1/2)": [-88, -32, 71, 74, 83, 87, 91, 96, 99, 109, 112, 122, 126, 128, 131, 136, 149, 149, 156, 159, 167, 167, 181, 184, 185, 188, 194, 210, 223, 242, 242, 254, 281, 290, 298, 301, 302, 310, 310, 316, 336, 338, 361, 365, 377, 379, 381, 395, 399, 404, 432, 434, 494, 520, 537, 560, 561, 577, 584, 631, 639, 669, 683, 690, 736, 738], "q = (0, 1/2, 1/2)": [-63, 37, 62, 64, 77, 86, 96, 100, 102, 107, 114, 115, 118, 119, 123, 127, 137, 142, 158, 164, 164, 173, 185, 188, 188, 200, 203, 209, 225, 241, 242, 263, 280, 280, 287, 299, 312, 315, 319, 324, 335, 348, 359, 361, 368, 369, 376, 397, 399, 414, 424, 442, 502, 509, 533, 556, 569, 574, 610, 617, 636, 656, 703, 704, 706, 744], "q = (1/2, 1/2, 0)": [-63, -63, 71, 71, 75, 75, 99, 99, 105, 105, 114, 114, 124, 124, 132, 132, 154, 154, 158, 158, 164, 164, 169, 169, 192, 192, 199, 199, 244, 244, 261, 261, 276, 276, 288, 288, 304, 304, 332, 332, 336, 336, 365, 365, 370, 370, 394, 394, 407, 407, 431, 431, 515, 515, 541, 541, 572, 572, 598, 598, 659, 659, 688, 688, 737, 737]}, "dispersion_cm-1": {"(ζ, 0, 0)": {"ζ = 0": [-75, 0, 0, 0, 77, 90, 90, 93, 98, 101, 108, 108, 116, 119, 120, 125, 138, 140, 146, 146, 159, 177, 185, 186, 188, 190, 209, 228, 232, 239, 265, 274, 291, 291, 291, 293, 294, 302, 308, 325, 343, 348, 352, 372, 377, 388, 397, 403, 404, 412, 414, 459, 518, 519, 530, 536, 540, 550, 589, 619, 645, 684, 685, 707, 721, 741], "ζ = 1/2*": [-94, -15, 59, 62, 85, 89, 89, 94, 99, 109, 117, 124, 128, 130, 130, 139, 144, 145, 148, 162, 163, 164, 172, 175, 185, 191, 204, 212, 223, 244, 252, 268, 279, 282, 284, 295, 298, 312, 326, 328, 338, 339, 361, 369, 370, 379, 386, 395, 398, 406, 424, 449, 508, 524, 531, 550, 551, 576, 585, 635, 637, 657, 687, 693, 732, 742], "ζ = 11/12*": [-102, 36, 83, 84, 90, 97, 98, 100, 105, 112, 113, 114, 120, 123, 135, 140, 147, 150, 155, 160, 173, 174, 174, 179, 180, 190, 192, 218, 220, 231, 249, 266, 272, 275, 295, 297, 297, 319, 328, 340, 353, 358, 359, 363, 364, 367, 370, 377, 378, 407, 436, 438, 506, 526, 542, 564, 566, 572, 578, 609, 627, 681, 696, 699, 706, 748], "ζ = 1": [-102, 34, 84, 90, 96, 99, 100, 100, 102, 107, 108, 110, 120, 123, 134, 142, 148, 150, 154, 164, 171, 174, 175, 178, 181, 189, 193, 218, 221, 231, 248, 266, 272, 275, 296, 297, 299, 318, 329, 340, 354, 358, 362, 362, 364, 367, 369, 375, 376, 408, 436, 439, 506, 526, 543, 565, 567, 571, 577, 607, 627, 685, 697, 700, 703, 748]}, "(0, ζ, 0)": {"ζ = 0": [-29, 0, 0, 0, 77, 90, 91, 93, 98, 100, 108, 108, 116, 120, 125, 131, 138, 140, 143, 146, 159, 177, 183, 185, 188, 209, 226, 228, 232, 239, 261, 265, 274, 291, 291, 293, 298, 301, 308, 325, 348, 352, 368, 376, 377, 388, 395, 397, 403, 404, 412, 414, 519, 521, 530, 536, 540, 550, 619, 627, 645, 672, 684, 707, 709, 741], "ζ = 1/2*": [-62, 43, 49, 51, 86, 87, 88, 99, 101, 105, 111, 113, 119, 130, 131, 133, 136, 141, 143, 154, 162, 170, 178, 186, 199, 200, 202, 225, 225, 240, 258, 270, 276, 278, 284, 296, 298, 311, 321, 328, 348, 357, 366, 370, 373, 376, 377, 383, 389, 410, 427, 428, 513, 523, 548, 552, 553, 553, 594, 628, 632, 680, 693, 703, 705, 744], "ζ = 1": [-102, 34, 84, 90, 96, 99, 100, 100, 102, 107, 108, 110, 120, 123, 134, 142, 148, 150, 154, 164, 171, 174, 175, 178, 181, 189, 193, 218, 221, 231, 248, 266, 272, 275, 296, 297, 299, 318, 329, 340, 354, 358, 362, 362, 364, 367, 369, 375, 376, 408, 436, 439, 506, 526, 543, 565, 567, 571, 577, 607, 627, 685, 697, 700, 703, 748]}, "(0, 0, ζ)": {"ζ = 0": [-75, 0, 0, 0, 84, 90, 90, 93, 98, 100, 108, 108, 116, 119, 120, 128, 138, 143, 146, 159, 177, 183, 185, 186, 190, 194, 209, 226, 228, 237, 239, 265, 274, 291, 291, 294, 301, 301, 308, 325, 343, 352, 354, 372, 376, 377, 388, 397, 403, 412, 414, 450, 518, 519, 530, 536, 550, 587, 589, 627, 645, 665, 684, 707, 709, 741], "ζ = 1/2*": [-87, 64, 65, 74, 88, 89, 94, 95, 100, 104, 105, 106, 106, 122, 125, 129, 136, 141, 165, 171, 172, 182, 184, 187, 190, 193, 202, 214, 217, 225, 250, 265, 276, 283, 285, 289, 312, 318, 320, 323, 342, 343, 356, 362, 368, 370, 377, 396, 402, 406, 429, 444, 494, 530, 538, 547, 552, 582, 586, 620, 638, 673, 694, 706, 707, 744], "ζ = 1": [-102, 34, 84, 90, 96, 99, 100, 100, 102, 107, 108, 110, 120, 123, 134, 142, 148, 150, 154, 164, 171, 174, 175, 178, 181, 189, 193, 218, 221, 231, 248, 266, 272, 275, 296, 297, 299, 318, 329, 340, 354, 358, 362, 362, 364, 367, 369, 375, 376, 408, 436, 439, 506, 526, 543, 565, 567, 571, 577, 607, 627, 685, 697, 700, 703, 748]}}, "density_of_states": {"bin_width_cm-1": 40, "percent_of_modes": [1, 4, 13, 10, 11, 5, 5, 8, 6, 9, 5, 1, 2, 4, 4, 3, 2, 4, 2], "percent_imaginary": 2.1}, "mean_frequency_cm-1": null, "zero_point_energy_meV_per_atom": null, "vibrational_entropy_J_per_K_mol_atoms": null, "isochoric_heat_capacity_J_per_K_mol_atoms": null}, "ground_state": {"method": "r²SCAN", "program": "our DFT code", "energy_above_hull_meV_per_atom": 0, "magnetic_order": "none"}, "notes_on_the_results": {"notes": ["There are imaginary modes at 5 of the 5 wavevectors that were calculated. The lowest calculated mode is 102i cm⁻¹ at the zone-boundary point q = (0, 0, 1) ≡ (0, 1, 0). It has 61% of its kinetic energy on O and 32% on Ca, and moves the atoms mostly along b. O moves furthest. So the crystal would distort at 0 K, unless zero-point motion prevents it. Heat can make such a structure stable, which harmonic phonons can't show.", "The optical frequencies at Γ are without the shift of the longitudinal modes, which takes none above the highest.", "The sums over the modes don't count as values, since they need every mode to be real. With every imaginary mode, which is 2.1% of all, taken as a real one of the same size, the sums over the zone give a mean frequency of 307 cm⁻¹, a zero-point energy of 57.0 meV per atom, and at 298 K an entropy of 23.6 and a heat capacity of 20.2 J/(K·mol of atoms). The lowest gap in the spectrum runs from 459 to 492 cm⁻¹.", "The remaining notes are on the crystal's structure and ground state.", "At its size, the gap in r²SCAN is typically 20 to 40% too narrow, by our tests, and can be under half the real one."]}, "run_times": {"this_property": ["Our DFT code, r²SCAN single point (22 atoms, 4×4×4 k-mesh): 27 s on 4 vCPUs (AMD EPYC).", "Our DFT code, r²SCAN single point, 92 runs: from 12 s (22 atoms, 4×4×4 k-mesh) to 49 s (44 atoms, 32 k-points) on 16 vCPUs (AMD EPYC), summing to 43 min.", "Our DFT code, r²SCAN DFPT permittivity and Born charges with their ground state (22 atoms, 4×4×4 k-mesh, further k-points of its own for the field's response): 2.6 min on 16 vCPUs (AMD EPYC).", "phonopy, phonon spectrum and thermal properties from given force constants (22 atoms): 46 s on 4 vCPUs (Intel Xeon).", "phonopy, phonon density of states from given force constants (22 atoms): 19 s on 4 vCPUs (Intel Xeon).", "phonopy, phonon dispersion from given force constants (22 atoms): 2 s on 4 vCPUs (Intel Xeon).", "Together these used 12 vCPU-hours."]}}